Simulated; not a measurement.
{"property": "nucleation of a metal on a surface: a small cluster, flat against heaped", "metal": "Pt", "atoms": 2, "substrate": "a free monolayer of MoS₂, with one top S in 16 missing", "series": ["Pt clusters on a free monolayer of MoS₂, with one top S in 16 missing, by the number of atoms", "Clusters of 2 atoms on a free monolayer of MoS₂, with one top S in 16 missing, by the metal", "Clusters of 2 Pt atoms, by the substrate"], "slab": "The sheet has the bulk crystal's lattice, and one atom is held so that it can't drift. Its cell has 47 atoms.", "method": "Plane-wave PAW DFT, with a dipole correction, a 2×2 k-mesh and 0.03 eV of Gaussian smearing, from which the energies are extrapolated to none. r²SCAN+rVV10 (cutoff 570 eV) chose the structures. PBEsol (420 eV) and rev-vdW-DF2 (420 eV) relaxed those again wherever they give a value, with no wider search. All are on r²SCAN+rVV10's lattice. HSE06+D3(BJ) (420 eV) gives single points on r²SCAN+rVV10's structures. In the DFT code each final energy had a search for lower electronic states with collinear spins, which doesn't try every magnetic order. There is no spin–orbit, zero-point or thermal term, and no vibrations were calculated. The free atom is in each method's lowest state, which needn't be the real atom's.", "search": "The learned potentials PET-MAD-S v1.6.0 and PET-OMat-S v1.0.0 (with D3) and a third one relaxed 350 random, grown and altered starts, and any that split or came within 4.3 Å of its periodic image was dropped. r²SCAN+rVV10 at 450 eV on a 1×1 k-mesh shifted off Γ began to relax 16 of their low structures, and went on with 6, of which 3 had the full settings. A potential also chose some of the relaxations' steps, but every structure here ends on DFT's own forces (at most 0.06 eV/Å, or 0.08 in the other relaxed methods).", "definitions": "A cluster is heaped if an atom sits on top of others, or stands over 1.2 Å above one and clearly further from the slab, so an upright one counts. Any other is called flat, and can be tilted, puckered or even three-dimensional. Either may be a saddle. One under which a bond of the slab has parted counts apart, as reacted. Reactions, alloying and defects weren't searched for. But for their difference, the energies are of the lower of flat and heaped, and a positive binding is a gain.", "known_errors": "This method missed our own marks against measurements. In r²SCAN+rVV10, dimers' binding on metals had a median error of 47% (0.09 eV; always guessing the measured median gives 34%), too strong in 6 of 14, with the right sign in 10 of 11 changes over 0.1 eV. Lone atoms' binding, nearly all on metals, had a median error of 26% (0.53 eV; always guessing the measured median gives 15%), too strong in 21 of 26, with the right sign in 48 of 62 changes over 0.1 eV. Whether the flat cluster of six is the lower gave the observed wetting in 50 of 59 pairs, and wrongly said 'wets' in 9 and 'does not wet' in 0, while guessing that metals alone are wetted gets 50. No nitride, silica or passivated face was among these. A search of twice the effort from another seed, on 25 random pairs of this sort, ended over 0.1 eV lower for 8 of 129 structures and as much higher for 1 (by at most 1.2 eV, or 11% of that one's binding against free atoms). It found 6 forms that the first hadn't, and missed 3. With a denser mesh (and a metal one layer thicker) or a wider sheet, the binding per atom of 12 clusters of four against free atoms moved by at most 0.09 eV (2%). Heaped less flat moved by at most 0.11 eV (10% of its mean size), but for one case whose new search missed the lowest heap, by 2.0 eV.", "doubts": ["The lone adatom sits in the cell's one vacancy, so a binding against lone adatoms or smaller clusters sets one cluster on one vacancy against parts that each have their own. It's far weaker than the binding of an atom that arrives over the perfect sheet, and a negative value doesn't mean that the atoms repel.", "Some of these results are doubtful; see the notes after them."], "note": "Its flat form's atoms differ in height by 1.6 Å, so that form isn't a level layer.", "energies_eV": {"binding per atom, against lone adatoms": {"r²SCAN+rVV10": -1.19, "PBEsol": -1.17, "rev-vdW-DF2": -1.15, "HSE06+D3(BJ)": -1.28}, "binding of the last atom, against a lone adatom": {"r²SCAN+rVV10": -2.37, "PBEsol": -2.34, "rev-vdW-DF2": -2.29, "HSE06+D3(BJ)": -2.56}, "energy per atom over the bulk metal": {"r²SCAN+rVV10": 1.48, "PBEsol": 1.45, "rev-vdW-DF2": 1.35}, "binding per atom, against free atoms": {"r²SCAN+rVV10": 4.63, "PBEsol": 4.96, "rev-vdW-DF2": 4.56, "HSE06+D3(BJ)": 4.55}}, "agreement_on_the_sign": {"binding per atom, against lone adatoms": "all 4 methods agree"}, "structures_in_r²SCAN+rVV10": {"surface_cell_ang": [[12.69, 0.0], [-6.35, 10.99]], "flat": {"shape": "a line", "raised_atoms": 0, "distances_between_neighbours_ang": [2.63], "each_atom's_nearest_in_the_slab_ang": ["Mo 2.58, Mo 2.63, Mo 2.67", "S 2.12"], "heights_over_the_clean_slab's_highest_atom_but_H_ang": [0.26, 1.83], "largest_move_of_a_slab_atom_but_H_ang": 0.1, "bader_charge_e": -0.44, "atoms'_Hirshfeld_moments_muB": [0.0, 0.0], "moment_of_the_cell_muB": 0.0, "highest_filled_and_lowest_empty_level_on_the_mesh_from_the_vacuum_eV": [-5.57, -4.42], "binding_within_the_cluster_lifted_off_and_frozen_eV": 2.93, "binding_of_that_frozen_cluster_to_the_slab_eV": 6.33, "distance_to_its_periodic_image_ang": 10.7, "atoms_from_its_middle_ang": ["Pt 1.05 0.04 -0.79", "Pt -1.05 -0.04 0.79"], "nearest_slab_atoms_ang": ["S -1.97 -0.01 -1.12", "Mo -0.45 0.96 -2.68", "Mo 1.14 -1.82 -2.64", "Mo 2.74 0.93 -2.65", "S -0.43 2.76 -1.11", "S 2.69 2.73 -1.09", "S -0.44 -2.74 -1.09", "S 2.70 -2.70 -1.07", "S 4.26 0.01 -1.07", "S 1.15 0.01 -4.17"]}, "heaped": {"shape": "a line", "raised_atoms": 1, "distances_between_neighbours_ang": [2.36], "each_atom's_nearest_in_the_slab_ang": ["S 4.09", "S 2.36, S 2.37, S 2.38"], "heights_over_the_clean_slab's_highest_atom_but_H_ang": [3.72, 1.37], "largest_move_of_a_slab_atom_but_H_ang": 0.15, "bader_charge_e": -0.01, "atoms'_Hirshfeld_moments_muB": [1.2, 0.4], "moment_of_the_cell_muB": 2.0, "highest_filled_and_lowest_empty_level_on_the_mesh_from_the_vacuum_eV": [-5.57, -5.07], "binding_within_the_cluster_lifted_off_and_frozen_eV": 3.66, "binding_of_that_frozen_cluster_to_the_slab_eV": 2.3, "distance_to_its_periodic_image_ang": 12.7, "atoms_from_its_middle_ang": ["Pt 0.00 0.09 1.18", "Pt 0.00 -0.09 -1.18"], "nearest_slab_atoms_ang": ["S 0.04 1.84 -2.52", "S 1.67 -1.15 -2.48", "S -1.68 -1.15 -2.49", "Mo 0.00 -0.18 -4.03"]}}, "states_in_HSE06+D3(BJ)": {"flat": {"moment_of_the_cell_muB": 0.0, "highest_filled_and_lowest_empty_level_on_the_mesh_from_the_vacuum_eV": [-5.84, -4.04]}, "heaped": {"moment_of_the_cell_muB": 2.0, "highest_filled_and_lowest_empty_level_on_the_mesh_from_the_vacuum_eV": [-5.71, -4.76]}, "clean slab": {"band_edges_from_the_vacuum_on_a_3x3_mesh_through_Gamma_eV": [-6.25, -4.62]}}, "lone_adatom": {"binding_against_the_free_atom_eV": {"r²SCAN+rVV10": 5.81, "PBEsol": 6.13, "rev-vdW-DF2": 5.7, "HSE06+D3(BJ)": 5.83}, "in_r²SCAN+rVV10": {"each_atom's_nearest_in_the_slab_ang": ["Mo 2.61, Mo 2.61, Mo 2.61"], "heights_over_the_clean_slab's_highest_atom_but_H_ang": [0.23], "largest_move_of_a_slab_atom_but_H_ang": 0.1, "bader_charge_e": -0.4, "atoms'_Hirshfeld_moments_muB": [0.0], "moment_of_the_cell_muB": 0.0, "highest_filled_and_lowest_empty_level_on_the_mesh_from_the_vacuum_eV": [-5.87, -4.34]}}, "free_atom's_unpaired_electrons": {"r²SCAN+rVV10": 2.0, "PBEsol": 2.0, "rev-vdW-DF2": 2.0, "HSE06+D3(BJ)": 2.0}, "bulk_metal_cohesive_energy_eV": {"r²SCAN+rVV10": 6.11, "PBEsol": 6.41, "rev-vdW-DF2": 5.9}, "clean_slab_in_r²SCAN+rVV10": {"band_edges_from_the_vacuum_on_a_3x3_mesh_through_Gamma_eV": [-6.02, -4.85]}, "notes_on_the_results": {"doubts": ["Only the flat cluster has an atom in the vacancy, so heaped less flat is largely the vacancy's binding, and not a preference of shape.", "With 2 Pt, a heaped structure that was about 1.8 eV lower on the rough settings didn't keep that form as it was relaxed further. So the heaped one that is left lies high, and the energies that would rest on it are left out.", "The program questioned the state or energy of the free atom in PBEsol (fractionally_occupied_shell) and the free atom in rev-vdW-DF2 (fractionally_occupied_shell)."]}, "run_times": ["relaxations with a learned potential, and not DFT, 6 runs (48 to 49 atoms): 1 to 18 s each on one shared H100.", "search for a cluster's structures on the learned potential PET-MAD-S v1.6.0, 2 runs (48 to 49 atoms): 90 to 164 s each on 8 vCPUs (Intel Xeon).", "search for a cluster's structures on the learned potential PET-OMat-S v1.0.0, 2 runs (48 to 49 atoms): 71 to 133 s each on 8 vCPUs (Intel Xeon).", "r²SCAN+rVV10 points of a first look at a cluster, in the DFT code, 10 runs (48 to 49 atoms): 62 to 256 s each on 8 vCPUs (AMD EPYC, AMD EPYC 9755, Intel Xeon).", "r²SCAN+rVV10 points of a first look at a cluster (first steps chosen on PET-MAD-S v1.6.0, corrected to them), in the DFT code, 6 runs (48 to 49 atoms): 67 to 214 s each on 8 vCPUs (AMD EPYC, Intel Xeon).", "r²SCAN+rVV10 points of a first look at a cluster (first steps chosen on PET-OMat-S v1.0.0, corrected to them), in the DFT code, 4 runs (48 to 49 atoms): 77 to 154 s each on 8 vCPUs (AMD EPYC, Intel Xeon).", "r²SCAN+rVV10 points that relax a cluster (first steps chosen on PET-MAD-S v1.6.0, corrected to them), in the DFT code, 3 runs (49 atoms): 77 to 88 s each on 8 vCPUs (AMD EPYC 9755, Intel Xeon).", "r²SCAN+rVV10 points that relax a cluster, in the DFT code (49 atoms): 29 s on 8 vCPUs (AMD EPYC 9755).", "r²SCAN+rVV10 points that relax a cluster (first steps chosen on PET-OMat-S v1.0.0, corrected to them), in the DFT code (49 atoms): 979 s on 8 vCPUs (AMD EPYC).", "r²SCAN+rVV10 points that relax a cluster, with the search for lower states (first steps chosen on PET-MAD-S v1.6.0, corrected to them), in the DFT code, 2 runs (49 atoms): 342 to 397 s each on 16 vCPUs (Intel Xeon).", "r²SCAN+rVV10 points that relax a cluster, with the search for lower states, in the DFT code, 2 runs (48 to 49 atoms): 241 to 614 s each on 16 vCPUs (AMD EPYC, AMD EPYC 9755).", "PBEsol points that relax a cluster, with the search for lower states (first steps chosen on PET-MAD-S v1.6.0, corrected to them), in the DFT code, 2 runs (49 atoms): 101 to 219 s each on 16 vCPUs (AMD EPYC, Intel Xeon).", "rev-vdW-DF2 points that relax a cluster, with the search for lower states (first steps chosen on PET-MAD-S v1.6.0, corrected to them), in the DFT code, 2 runs (49 atoms): 94 to 197 s each on 16 vCPUs (AMD EPYC, AMD EPYC 9755).", "HSE06+D3(BJ) single point of a cluster on its slab, with the search for lower states, in the DFT code, 3 runs (48 to 49 atoms): 472 to 1,004 s each on 32 vCPUs (Intel Xeon).", "r²SCAN+rVV10 single points of a cluster lifted off its slab, with the search for lower states, in the DFT code, 2 runs (2 atoms): 92 to 220 s each on 8 vCPUs (AMD EPYC 9755).", "r²SCAN+rVV10 relaxation of a clean slab (47 atoms): 125 s on 16 vCPUs (AMD EPYC).", "test of whether clusters break a slab's bonds, on the learned potential PET-MAD-S v1.6.0 (51 atoms): 112 s on 4 vCPUs (AMD EPYC).", "test of whether clusters break a slab's bonds, on the learned potential PET-OMat-S v1.0.0 (51 atoms): 86 s on 4 vCPUs (AMD EPYC).", "drawing of a cluster's random starts, 14 runs (48 to 53 atoms): 1 to 3 s each on 4 vCPUs (AMD EPYC, Intel Xeon).", "r²SCAN+rVV10 points that relax a cluster, with the search for lower states (first steps chosen on PET-OMat-S v1.0.0, corrected to them), in the DFT code (48 atoms): 511 s on 16 vCPUs (AMD EPYC).", "PBEsol relaxation of a clean slab, 2 runs (47 atoms): 14 to 40 s each on 16 vCPUs (AMD EPYC).", "PBEsol points that relax a cluster, with the search for lower states, in the DFT code (48 atoms): 74 s on 16 vCPUs (Intel Xeon).", "rev-vdW-DF2 relaxation of a clean slab, 2 runs (47 atoms): 23 to 50 s each on 16 vCPUs (AMD EPYC).", "rev-vdW-DF2 points that relax a cluster, with the search for lower states, in the DFT code (48 atoms): 65 s on 16 vCPUs (Intel Xeon).", "r²SCAN+rVV10 single point of a clean slab, with the search for lower states, in the DFT code (47 atoms): 790 s on 16 vCPUs (Intel Xeon).", "r²SCAN+rVV10 states of a free atom in the DFT code (1 atoms): 323 s on 8 vCPUs (AMD EPYC).", "r²SCAN+rVV10 relaxation of a bulk metal in the DFT code (1 atoms): 10 s on 8 vCPUs (AMD EPYC).", "r²SCAN+rVV10 single point of a clean slab, for its band edges, in the DFT code (47 atoms): 10 s on one H200.", "PBEsol single point of a clean slab, with the search for lower states, in the DFT code (47 atoms): 35 s on 16 vCPUs (AMD EPYC).", "PBEsol states of a free atom in the DFT code (1 atoms): 16 s on 8 vCPUs (AMD EPYC).", "PBEsol relaxation of a bulk metal in the DFT code (1 atoms): 7 s on 8 vCPUs (AMD EPYC).", "rev-vdW-DF2 single point of a clean slab, with the search for lower states, in the DFT code (47 atoms): 39 s on 16 vCPUs (AMD EPYC).", "rev-vdW-DF2 states of a free atom in the DFT code (1 atoms): 41 s on 8 vCPUs (AMD EPYC).", "rev-vdW-DF2 relaxation of a bulk metal in the DFT code (1 atoms): 9 s on 8 vCPUs (AMD EPYC).", "HSE06+D3(BJ) single point of a clean slab, with the search for lower states, in the DFT code (47 atoms): 30 s on one H100.", "HSE06+D3(BJ) states of a free atom in the DFT code (1 atoms): 63 s on 8 vCPUs (AMD EPYC).", "HSE06+D3(BJ) single point of a clean slab, for its band edges, in the DFT code (47 atoms): 10 s on one H100."]}